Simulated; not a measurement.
{"title": "Ordered monolayers of R–PO(OH)₂ (R = 12,12,12-trifluorododecyl) on bare Ir(111)", "method": "Plane-wave PAW DFT in VASP 6.6.1, at 0 K with no vibrations. rev-vdW-DF2 relaxed the structures, and r²SCAN+rVV10, optB88-vdW and BEEF-vdW are single points on those. The three vdW-DFs use VASP's recommended PAW datasets at 500 eV, and r²SCAN+rVV10 harder ones at 600 eV. The single points have real-space projectors, a dipole correction and on a metal a finer mesh of k-points than the relaxations. Smearing is Gaussian, of 0.15 eV on a metal and otherwise 0.03, and energies are extrapolated to none. At each density, rigid molecules with extended chains were packed from random starts, the learned potential PET-MAD-S with D3 relaxed and varied the best of those, and DFT relaxed the lowest few. The free molecule is the lowest of up to four conformers, with its chain extended. A second search on the potential began from the lowest arrangements of the heads and their protons that it had found with ethyl tails.", "known_errors": "This kind of calculation missed our marks against measured monolayers, each of which was compared at its measured density, or else at the one with the lowest energy per molecule. For 33 layers the change of work function was off by 0.5 to 0.6 eV (69 to 87%, by the functional), mostly too negative, which is about as poor as guessing one value. Only 8 of those were measured from a clean face, and there rev-vdW-DF2 was off by 0.4 eV (56%). The tilts of 22 were off by 23° (109%), mostly too large. The thicknesses of 13 were off by 18%, and the densities of 18 by 19%, both mostly too small. The energies are unchecked. A second, harder search of 55 random layers found a packing over 0.1 eV lower for 3 of them, by up to 0.3 eV (16%). It moved their changes of work function, which depend strongly on the packing, by about 0.14 eV (12%) on average, and by up to 1.6 eV. Finer k-points moved 16 layers' energies by at most 0.02 eV (0.3% on average). The layer is a perfect crystal with at most three molecules in its cell, on a flat face. So small a cell can space the heads unevenly, which overstates a layer's crowding. A real layer has disordered chains, domains and pinholes, and may rebuild the face, as thiolates do on Cu, Ag and Au by binding adatoms. The search started from the stated form of the head, with acidic protons free to move, so another form may be lower. No barrier to forming the layer, or to its falling apart, was calculated. The energies leave out the entropy that a gas loses on binding, and any solvent, so they don't by themselves say which density forms. ", "face": {"name": "bare Ir(111)", "made": "The slab was cut from the bulk crystal, with 4 atomic layers. The lowest 2 are held at the bulk's places. It keeps the lattice constants of r²SCAN+rVV10, and was relaxed again in each layer's own cell."}, "molecule": {"formula": "C₁₂H₂₄F₃O₃P", "smiles": "OP(=O)(O)CCCCCCCCCCCC(F)(F)F", "R": "12,12,12-trifluorododecyl"}, "equation": "R–PO(OH)₂ → RPO₃H* + ½ H₂", "notation": "* marks what is on the face, and a negative energy is downhill from the clean face and the gas. A tilt is from the face's normal, and the thickness runs from the clean face's highest atom to each molecule's highest, both other than H, and is averaged over the cell's molecules. The change of work function is that of the vacuum level over the face, against that under the slab.", "layers": [{"molecules_per_nm²": 4.49, "area_per_molecule_Å²": 22.3, "molecules_in_the_cell": 2, "k_points": "5×9", "energy_of_the_equation_per_molecule_eV": {"rev-vdW-DF2": -2.24, "r²SCAN+rVV10": -2.5, "optB88-vdW": -2.77, "BEEF-vdW": -1.61}, "energy_per_area_in_rev-vdW-DF2_eV_per_nm²": -10.0, "change_of_work_function_eV": {"rev-vdW-DF2": -0.37, "r²SCAN+rVV10": -0.32, "optB88-vdW": -0.3, "BEEF-vdW": -0.17}, "work_function_of_the_clean_slab_eV": {"rev-vdW-DF2": 5.78, "r²SCAN+rVV10": 5.64, "optB88-vdW": 5.77, "BEEF-vdW": 5.72}, "tilt_of_each_tail_degrees": [37, 36], "thickness_Å": 16.7, "gauche_bonds_within_the_cell's_tails": 0, "each_molecule's_bonds_to_the_face_Å": ["O–Ir 2.12, O–Ir 2.17", "O–Ir 2.16, O–Ir 2.18"], "packings_relaxed_with_the_potential": 236, "DFT's_other_packings_above_it_eV_per_molecule": [0.12, 0.12, 0.25, 0.27]}, {"molecules_per_nm²": 3.93, "area_per_molecule_Å²": 25.5, "molecules_in_the_cell": 1, "k_points": "8×9", "energy_of_the_equation_per_molecule_eV": {"rev-vdW-DF2": -2.26, "r²SCAN+rVV10": -2.52, "optB88-vdW": -2.79, "BEEF-vdW": -1.63}, "energy_per_area_in_rev-vdW-DF2_eV_per_nm²": -8.9, "change_of_work_function_eV": {"rev-vdW-DF2": -1.09, "r²SCAN+rVV10": -1.05, "optB88-vdW": -1.04, "BEEF-vdW": -0.92}, "work_function_of_the_clean_slab_eV": {"rev-vdW-DF2": 5.78, "r²SCAN+rVV10": 5.63, "optB88-vdW": 5.77, "BEEF-vdW": 5.71}, "tilt_of_each_tail_degrees": [46], "thickness_Å": 15.0, "gauche_bonds_within_the_cell's_tails": 0, "each_molecule's_bonds_to_the_face_Å": ["O–Ir 2.15, O–Ir 2.18"], "packings_relaxed_with_the_potential": 236, "DFT's_other_packings_above_it_eV_per_molecule": [0.09, 0.09]}, {"molecules_per_nm²": 3.14, "area_per_molecule_Å²": 31.8, "molecules_in_the_cell": 1, "k_points": "6×9", "energy_of_the_equation_per_molecule_eV": {"rev-vdW-DF2": -2.25, "r²SCAN+rVV10": -2.49, "optB88-vdW": -2.73, "BEEF-vdW": -1.71}, "energy_per_area_in_rev-vdW-DF2_eV_per_nm²": -7.1, "change_of_work_function_eV": {"rev-vdW-DF2": -1.27, "r²SCAN+rVV10": -1.23, "optB88-vdW": -1.23, "BEEF-vdW": -1.12}, "work_function_of_the_clean_slab_eV": {"rev-vdW-DF2": 5.79, "r²SCAN+rVV10": 5.64, "optB88-vdW": 5.78, "BEEF-vdW": 5.72}, "tilt_of_each_tail_degrees": [54], "thickness_Å": 13.5, "gauche_bonds_within_the_cell's_tails": 0, "each_molecule's_bonds_to_the_face_Å": ["O–Ir 2.13, O–Ir 2.17"], "packings_relaxed_with_the_potential": 240, "DFT's_other_packings_above_it_eV_per_molecule": [0.0, 0.26]}], "between_the_densities": {"molecules_per_nm²_with_the_lowest_energy_per_molecule": {"rev-vdW-DF2": 3.93, "r²SCAN+rVV10": 3.93, "optB88-vdW": 3.93, "BEEF-vdW": 3.14}, "one_density_is_within_0.05_eV_of_the_lowest_in_every_method": false, "energy_of_each_added_molecule_eV": {"from 3.14 to 3.93 per nm²": {"rev-vdW-DF2": -2.3, "r²SCAN+rVV10": -2.7, "optB88-vdW": -3.0, "BEEF-vdW": -1.3}, "from 3.93 to 4.49 per nm²": {"rev-vdW-DF2": -2.0, "r²SCAN+rVV10": -2.3, "optB88-vdW": -2.6, "BEEF-vdW": -1.5}}, "note": "An added molecule's energy is a small difference between two layers, which magnifies their errors several times."}, "structure_of_one_layer": {"molecules_per_nm²": 4.49, "cell_Å": [[-9.488, -2.348, 0.0], [0.0, -4.695, 0.0], [0.0, 0.0, 42.0]], "atoms_Å": ["Ir -2.71 -3.13 1.00 held", "Ir -1.36 -3.91 3.21 held", "Ir -0.00 -4.70 5.40", "Ir -8.15 -3.13 7.57", "Ir 0.00 -3.13 1.00 held", "Ir -8.13 -6.26 3.21 held", "Ir -6.76 -2.35 5.45", "Ir -5.43 -3.14 7.68", "Ir -1.36 -0.78 1.00 held", "Ir 0.00 -1.57 3.21 held", "Ir -8.13 -4.70 5.40", "Ir -6.81 -5.48 7.66", "Ir -6.78 -5.48 1.00 held", "Ir -5.42 -1.57 3.21 held", "Ir -4.07 -2.36 5.45", "Ir -2.71 -3.13 7.67", "Ir -8.13 -3.13 1.00 held", "Ir -6.78 -3.91 3.21 held", "Ir -5.42 -4.70 5.44", "Ir -4.07 -5.48 7.59", "Ir -5.42 -3.13 1.00 held", "Ir -4.07 -3.91 3.21 held", "Ir -2.70 -4.69 5.46", "Ir -1.33 -0.78 7.64", "Ir -4.07 -5.48 1.00 held", "Ir -2.71 -1.57 3.21 held", "Ir -1.36 -2.35 5.43", "Ir 0.01 -3.14 7.56", "O -10.53 1.39 9.74", "P -11.60 0.61 10.51", "O -12.11 -0.68 9.84", "O -12.81 1.60 10.84", "C -10.88 0.09 12.08", "C -10.28 1.22 12.92", "C -9.54 0.65 14.14", "C -8.80 1.69 14.98", "C -8.03 1.04 16.13", "C -7.27 2.01 17.03", "C -6.50 1.29 18.14", "C -5.74 2.21 19.08", "C -5.00 1.45 20.18", "C -4.26 2.35 21.16", "C -3.55 1.55 22.25", "C -2.84 2.41 23.27", "F -2.15 1.67 24.17", "F -1.91 3.25 22.67", "F -3.69 3.22 23.96", "H -12.65 2.53 10.47", "H -10.11 -0.64 11.80", "H -11.66 -0.46 12.64", "H -9.57 1.79 12.30", "H -11.07 1.92 13.25", "H -10.26 0.10 14.78", "H -8.82 -0.11 13.79", "H -9.52 2.43 15.38", "H -8.10 2.25 14.33", "H -7.32 0.30 15.71", "H -8.74 0.45 16.75", "H -6.57 2.61 16.42", "H -7.98 2.74 17.48", "H -5.80 0.57 17.68", "H -7.21 0.67 18.72", "H -6.44 2.93 19.55", "H -5.02 2.83 18.50", "H -4.28 0.75 19.71", "H -5.72 0.82 20.73", "H -3.52 2.97 20.62", "H -4.97 3.05 21.63", "H -2.79 0.88 21.82", "H -4.26 0.92 22.81", "O -5.35 1.32 9.83", "P -6.51 0.61 10.55", "O -7.06 -0.65 9.82", "O -7.66 1.67 10.83", "C -6.01 -0.03 12.16", "C -5.25 0.92 13.08", "C -4.59 0.15 14.23", "C -3.83 1.02 15.22", "C -3.10 0.21 16.29", "C -2.32 1.08 17.28", "C -1.57 0.28 18.34", "C -0.79 1.15 19.32", "C -0.05 0.35 20.39", "C 0.68 1.24 21.40", "C 1.34 0.42 22.51", "C 2.03 1.29 23.54", "F 2.68 0.55 24.48", "F 2.98 2.11 22.96", "F 1.16 2.11 24.19", "H -7.47 2.58 10.44", "H -5.38 -0.91 11.92", "H -6.93 -0.41 12.64", "H -4.47 1.45 12.51", "H -5.93 1.70 13.48", "H -5.37 -0.43 14.77", "H -3.91 -0.60 13.80", "H -4.52 1.73 15.71", "H -3.09 1.64 14.67", "H -2.41 -0.50 15.80", "H -3.83 -0.41 16.85", "H -1.59 1.70 16.72", "H -3.01 1.79 17.77", "H -0.88 -0.44 17.85", "H -2.29 -0.34 18.91", "H -1.48 1.87 19.80", "H -0.06 1.77 18.76", "H 0.67 -0.34 19.91", "H -0.78 -0.29 20.93", "H 1.44 1.85 20.88", "H -0.04 1.95 21.85", "H 2.10 -0.27 22.11", "H 0.60 -0.19 23.05"]}, "run_times": ["rev-vdW-DF2 relaxation of a molecule in VASP, with the learned potential PET-MAD-S choosing the steps, 4 runs (43 atoms): 434 to 1,027 s each on 32 vCPUs (AMD EPYC).", "single points of a molecule in VASP, in rev-vdW-DF2, optB88-vdW, BEEF-vdW (43 atoms): 532 s on 32 vCPUs (AMD EPYC).", "single points of a molecule in VASP, in r²SCAN+rVV10 (43 atoms): 418 s on 32 vCPUs (AMD EPYC).", "rev-vdW-DF2 relaxation of a molecule in VASP, with the learned potential PET-MAD-S choosing the steps (2 atoms): 160 s on 8 vCPUs (AMD EPYC).", "single points of a molecule in VASP, in rev-vdW-DF2, optB88-vdW, BEEF-vdW (2 atoms): 206 s on 8 vCPUs (AMD EPYC).", "single points of a molecule in VASP, in r²SCAN+rVV10 (2 atoms): 183 s on 8 vCPUs (AMD EPYC).", "search over packings with the learned potential PET-MAD-S and D3, 6 runs (52 to 112 atoms): 303 to 1,028 s each on 32 vCPUs (AMD EPYC).", "rev-vdW-DF2 relaxation in VASP, with the learned potential PET-MAD-S choosing the steps, 11 runs (58 to 112 atoms): 800 to 6,723 s each on 32 vCPUs (AMD EPYC, Intel Xeon).", "rev-vdW-DF2 relaxation in VASP, with the learned potential PET-MAD-S choosing the steps, 7 runs (16 to 28 atoms): 442 to 2,113 s each on 16 vCPUs (AMD EPYC, Intel Xeon).", "single points in VASP, in rev-vdW-DF2, optB88-vdW, BEEF-vdW, 4 runs (58 to 112 atoms): 1,852 to 5,519 s each on 32 vCPUs (AMD EPYC).", "single points in VASP, in r²SCAN+rVV10, 6 runs (16 to 112 atoms): 2,422 to 11,382 s each on 32 vCPUs (AMD EPYC).", "single points in VASP, in rev-vdW-DF2, with spin, 3 runs (58 to 112 atoms): 586 to 1,347 s each on 32 vCPUs (AMD EPYC).", "single points in VASP, in rev-vdW-DF2, optB88-vdW, BEEF-vdW, 4 runs (16 to 28 atoms): 1,540 to 3,554 s each on 16 vCPUs (AMD EPYC).", "search over packings with the learned potential PET-MAD-S and D3, 12 runs (28 to 62 atoms): 154 to 500 s each on 16 vCPUs (AMD EPYC, Intel Xeon)."]}